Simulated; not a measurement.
{"material": "Pnma SrSnO₃(010) on Pm-3m SrTiO₃(100)", "family": "junctions of semiconductors and insulators", "design": {"substrate": "SrTiO3", "film": "SrSnO3", "fit": 1}, "method": "One abrupt interface between two stoichiometric slabs in vacuum, at 0 K, with the film strained to the substrate. Indices are on the axes of each space group's standard setting. Each crystal was relaxed beforehand in r²SCAN+rVV10 in VASP. The learned potential PET-MAD ranked its faces and endings, and with D3 chose the arrangement, and but for magnetic metals and some other magnets set the film's thinning and inner displacements and each slab's far face, which DFT holds as they are. r²SCAN+rVV10 in our DFT code (PAW, 480 eV, dipole correction) relaxed up to 6 Å on each side of the interface, and the same atoms of each slab alone, for up to three pairs of endings. The values are those of the pair with the highest work of separation less the cost of its two cuts, which is the potential's less what the bare slabs gain in DFT. Band edges are those of the unstrained bulk crystals in HSE06, plus any spin–orbit shift from r²SCAN in VASP, lined up by the atoms' potentials in each slab's middle, and followed to the interface along any field there.", "check_against_measurements": {"summary": "The valence offsets were compared with published measurements on 103 pairs, whatever face was measured, and the conduction offsets on 40, many of them derived from measured gaps. They were 0.91 and 0.93 eV off (root mean square). Half of the valence offsets were within 0.38 eV, but 19 missed by over 1 eV, and the worst by 3.9 eV. Sorted afterwards, those with a face that is said to be made neutral by a partly filled plane, or with a warning of a field, did no better than predicting no change, and those with a gap of over 6 eV were about 1.2 eV off. The work and the dipole are unchecked. About a fifth of the library was added after this comparison: most of its magnets, ordered alloys and semimetals, every crystal of over 24 atoms, and those with Pr, Nd or a noble gas.", "properties": {"valence offset": {"bar": "missed, with a mean error in a change of 0.92 eV, against a bar of 0.35 and 1.76 for predicting no change", "least_change_taken_as_resolved": "0.95 eV"}, "conduction offset": {"bar": "missed, with a mean error in a change of 0.70 eV, against a bar of 0.35 and 1.42 for predicting no change", "least_change_taken_as_resolved": "0.95 eV"}}}, "warnings": ["Nothing tests how far the two crystals would react in time, or whether this interface could be grown. Other faces, endings or oxygen contents can give very different values."], "substrate": {"formula": "SrTiO3", "space_group": "Pm-3m", "lattice_lengths_A": [3.902, 3.902, 3.902], "face": "(100)", "cells_in_the_ending": 1, "outer_planes_before_relaxing": "TiO₂, SrO at 2.0 Å", "on_the_relaxed_bare_face": "each element's outermost atom lies at a depth of 0.0 Å for O, 0.1 Å for Ti and 1.8 Å for Sr", "hse06_gap_eV": 3.34, "r2scan_rvv10_gap_without_spin_orbit_coupling_eV": 2.27, "spin_orbit_coupling_included": true, "bare_ionisation_energy_eV": 7.15, "bare_electron_affinity_eV": 3.82}, "film": {"formula": "SrSnO3", "space_group": "Pnma", "lattice_lengths_A": [5.719, 8.081, 5.718], "face": "(010)", "cells_in_the_ending": 1, "outer_planes_before_relaxing": "Sr₂O₂, Sn₂O₂ at 1.9 Å, O₂ at 2.3 Å", "on_the_relaxed_bare_face": "each element's outermost atom lies at a depth of 0.0 Å for O, 0.1 Å for Sr and 2.1 Å for Sn", "note": "The lattice lengths are the unstrained crystal's, and the bare levels the strained film's.", "hse06_gap_eV": 3.57, "r2scan_rvv10_gap_without_spin_orbit_coupling_eV": 2.65, "spin_orbit_coupling_included": true, "bare_ionisation_energy_eV": 5.0, "bare_electron_affinity_eV": 1.43}, "fit": "1 cell of SrSnO₃(010) on 2 of SrTiO₃(100), with [100] along [011], in 30.5 Å² and 100 atoms; the film is strained by −3.5% and −3.5% in the plane and +3.1% along its normal", "values": {"valence_offset_eV": -0.5, "conduction_offset_eV": -0.26, "work_of_separation_J_per_m2": 2.97, "shortest_distance_across_A": 1.95, "interface_dipole_eV": -2.65, "alignment": "staggered (type II), with the lower conduction edge in SrSnO₃ and the higher valence edge in SrTiO₃"}, "standard_errors": {}, "definitions": {"valence_offset_eV": "The film's valence edge less the substrate's.", "conduction_offset_eV": "The film's conduction edge less the substrate's.", "work_of_separation_J_per_m2": "The energy to part the interface into two relaxed slabs, with the film still strained.", "shortest_distance_across_A": "The shortest distance between an atom of the substrate and one of the film.", "interface_dipole_eV": "How far joining raises the film's levels against the substrate's, from where a common vacuum level puts them."}, "search": ["the learned potential PET-MAD, with D3's dispersion, relaxed 32 placings of 4 pairs of endings, and has a work of separation of 3.04 J/m² for this one", "SrTiO₃ ends, before relaxing and in one cell of its face, in TiO₂, SrO at 2.0 Å", "SrSnO₃ ends, before relaxing and in one cell of its face, in Sr₂O₂, Sn₂O₂ at 1.9 Å, O₂ at 2.3 Å"], "other_endings": ["in the same DFT with SrTiO₃ ending in SrO, TiO₂ at 2.0 Å and SrSnO₃ ending in Sn₂O₂, O₂ at 0.6 Å, Sr₂O₂ at 2.3 Å, which ranks 0.15 J/m² behind: valence offset −0.32 eV, conduction offset −0.08 eV, dipole +2.17 eV and work of separation 2.82 J/m², with a bare ionisation energy of 4.59 eV for SrTiO₃, a bare ionisation energy of 7.08 eV for SrSnO₃ and Sn–O nearest across (its joined cell's furthest atom, of O, moved 0.14 Å; less sure, for a field in a slab)", "in the same DFT with SrSnO₃ ending in Sn₂O₂, O₂ at 0.6 Å, Sr₂O₂ at 2.3 Å, which ranks 0.83 J/m² behind: valence offset +0.01 eV, conduction offset +0.25 eV, dipole −0.06 eV and work of separation 2.14 J/m², with a bare ionisation energy of 7.08 eV for SrSnO₃ and O–Ti nearest across (its joined cell's furthest atom, of O, moved 0.62 Å; less sure, for a field in a slab)"], "bonding": "shortest distance across 1.95 Å (O–Ti, the film's atom first); contacts within 1.17 times their covalent radii and 0.7 Å of both atoms' shortest: O–Ti 6.6 per nm² at 1.95 Å, Sr–O 26.3 per nm² at 2.60–2.81 Å", "structure": {"cell_A": [[3.902, 3.902, 0.0], [-3.902, 3.902, 0.0], [0.0, 0.0, 51.84]], "symbols": "Sr O Ti O O Sr O Ti O O Sr O Ti O O Sr O Ti O O Sr O Ti O O Sr O Ti O O Sr O Ti O O Sr O Ti O O Sr O Ti O O Sr O Ti O O O O Sn Sn O O Sr Sr O O O O Sn Sn O O Sr Sr O O O O Sn Sn O O Sr Sr O O O O Sn Sn O O Sr Sr O O O O Sn Sn O O Sr Sr O O", "substrate_atoms": 50, "positions_from_the_learned_potential_A": [[-3.9, 3.9, 6.9], [-1.95, 5.85, 6.69], [1.95, 1.95, 8.59], [-0.0, 1.95, 8.63], [-1.95, 3.9, 8.63], [-3.9, 3.9, 10.64], [-1.95, 5.85, 10.6], [1.95, 1.95, 12.53], [-0.0, 1.95, 12.53], [-1.95, 3.9, 12.53], [0.0, 0.0, 14.48], [1.95, 1.95, 14.48], [1.95, 1.95, 16.44], [-0.0, 1.95, 16.44], [-1.95, 3.9, 16.44], [0.0, 0.0, 18.39], [1.95, 1.95, 18.39], [1.93, 1.94, 20.34], [0.01, 2.03, 20.36], [-2.02, 3.9, 20.3], [3.88, 3.89, 22.27], [-1.87, 5.81, 22.27], [1.9, 1.94, 24.24], [0.02, 1.88, 24.11], [-1.87, 3.91, 24.28], [0.0, 3.9, 6.9], [1.95, 5.85, 6.69], [-1.95, 1.95, 8.59], [-0.0, 5.85, 8.63], [1.95, 3.9, 8.63], [0.0, 3.9, 10.64], [1.95, 5.85, 10.6], [1.95, 5.85, 12.53], [-0.0, 5.85, 12.53], [1.95, 3.9, 12.53], [-0.0, 3.9, 14.48], [1.95, 5.85, 14.48], [1.95, 5.85, 16.44], [-0.0, 5.85, 16.44], [1.95, 3.9, 16.44], [-0.0, 3.9, 18.39], [1.95, 5.85, 18.39], [1.92, 5.85, 20.34], [0.01, 5.77, 20.3], [2.04, 3.91, 20.36], [-0.03, 3.9, 22.27], [-2.0, 2.02, 22.27], [1.91, 5.83, 24.24], [0.02, 5.93, 24.29], [1.89, 3.91, 24.12], [0.01, 2.44, 45.14], [2.43, 3.91, 45.15], [-1.9, 1.93, 44.85], [1.93, 2.0, 44.85], [0.02, 5.57, 44.66], [-2.23, 3.92, 44.66], [-0.04, 7.69, 42.86], [-0.12, 3.86, 42.85], [1.79, 2.21, 42.8], [-1.7, 1.78, 42.8], [-2.32, 3.92, 40.98], [0.02, 5.48, 40.97], [1.97, 1.97, 40.73], [-1.93, 1.97, 40.73], [2.34, 3.93, 40.48], [0.02, 2.34, 40.49], [0.11, 0.15, 38.65], [0.15, 4.01, 38.65], [-1.75, 5.63, 38.65], [1.73, 6.07, 38.65], [0.02, 2.34, 36.82], [2.34, 3.93, 36.83], [-1.93, 1.98, 36.57], [1.97, 1.98, 36.57], [0.02, 5.51, 36.32], [-2.29, 3.93, 36.31], [-0.06, 7.7, 34.49], [-0.11, 3.85, 34.49], [1.8, 2.23, 34.48], [-1.69, 1.79, 34.48], [-2.29, 3.93, 32.66], [0.02, 5.51, 32.65], [1.97, 1.98, 32.4], [-1.93, 1.98, 32.4], [2.34, 3.93, 32.14], [0.02, 2.34, 32.15], [0.1, 0.15, 30.32], [0.15, 4.01, 30.33], [-1.76, 5.66, 30.32], [-2.14, 2.15, 30.32], [0.03, 2.42, 28.4], [2.42, 3.94, 28.4], [-1.93, 1.99, 28.25], [-1.91, 5.88, 28.25], [0.03, 5.44, 28.04], [-2.37, 3.94, 28.04], [3.87, 3.88, 26.12], [-0.04, 3.88, 26.12], [1.86, 2.1, 26.16], [-1.8, 1.87, 26.16]], "relaxed_positions_A": [[-3.9, 3.9, 6.9], [-1.95, 5.85, 6.69], [1.95, 1.95, 8.59], [-0.0, 1.95, 8.63], [-1.95, 3.9, 8.63], [-3.9, 3.9, 10.64], [-1.95, 5.85, 10.6], [1.95, 1.95, 12.53], [0.0, 1.95, 12.53], [-1.95, 3.9, 12.53], [0.0, 0.0, 14.48], [1.95, 1.95, 14.48], [1.95, 1.95, 16.44], [0.0, 1.95, 16.44], [-1.95, 3.9, 16.44], [0.0, 0.0, 18.39], [1.95, 1.95, 18.39], [1.94, 1.94, 20.33], [0.01, 2.02, 20.36], [-2.01, 3.9, 20.3], [3.88, 3.89, 22.27], [-1.88, 5.81, 22.28], [1.92, 1.94, 24.23], [0.01, 1.88, 24.13], [-1.88, 3.91, 24.29], [0.0, 3.9, 6.9], [1.95, 5.85, 6.69], [-1.95, 1.95, 8.59], [-0.0, 5.85, 8.63], [1.95, 3.9, 8.63], [0.0, 3.9, 10.64], [1.95, 5.85, 10.6], [1.95, 5.85, 12.53], [0.0, 5.85, 12.53], [1.95, 3.9, 12.53], [0.0, 3.9, 14.48], [1.95, 5.85, 14.48], [1.95, 5.85, 16.44], [0.0, 5.85, 16.44], [1.95, 3.9, 16.44], [0.0, 3.9, 18.39], [1.95, 5.85, 18.39], [1.93, 5.85, 20.33], [0.01, 5.79, 20.3], [2.03, 3.91, 20.36], [-0.02, 3.89, 22.27], [-1.99, 2.02, 22.28], [1.93, 5.83, 24.23], [0.01, 5.93, 24.3], [1.89, 3.91, 24.14], [0.01, 2.43, 45.15], [2.43, 3.91, 45.16], [-1.91, 1.92, 44.86], [1.92, 2.0, 44.86], [0.02, 5.57, 44.67], [-2.24, 3.92, 44.67], [-0.05, 7.68, 42.87], [-0.12, 3.86, 42.86], [1.78, 2.21, 42.81], [-1.7, 1.78, 42.81], [-2.33, 3.92, 40.99], [0.02, 5.48, 40.98], [1.97, 1.97, 40.74], [-1.93, 1.97, 40.74], [2.34, 3.92, 40.49], [0.02, 2.34, 40.5], [0.1, 0.15, 38.66], [0.15, 4.0, 38.66], [-1.76, 5.63, 38.66], [1.73, 6.06, 38.66], [0.02, 2.34, 36.83], [2.34, 3.92, 36.84], [-1.93, 1.97, 36.58], [1.97, 1.97, 36.58], [0.02, 5.51, 36.33], [-2.3, 3.92, 36.32], [-0.06, 7.69, 34.49], [-0.11, 3.84, 34.49], [1.79, 2.22, 34.49], [-1.69, 1.78, 34.49], [-2.3, 3.92, 32.67], [0.02, 5.51, 32.66], [1.97, 1.97, 32.41], [-1.93, 1.97, 32.41], [2.34, 3.92, 32.15], [0.02, 2.34, 32.16], [0.1, 0.14, 30.32], [0.14, 4.0, 30.32], [-1.77, 5.66, 30.33], [-2.14, 2.14, 30.33], [0.02, 2.41, 28.41], [2.4, 3.93, 28.41], [-1.93, 1.99, 28.25], [-1.91, 5.87, 28.26], [0.03, 5.42, 28.07], [-2.38, 3.93, 28.06], [3.87, 3.88, 26.12], [-0.02, 3.88, 26.12], [1.87, 2.1, 26.17], [-1.8, 1.87, 26.17]], "largest_force_eV_per_A": 0.028}, "notes_on_the_results": {"warnings": ["In the slab of SrSnO₃, the elements' potentials have shifted from the bulk's by amounts that differ by 0.26 eV, and their mean places its edges."]}, "run_times": ["structure search with the learned potential PET-MAD and D3 (100 atoms): 436 s on 16 vCPUs (AMD EPYC).", "r²SCAN+rVV10 potentials and edges of a bulk crystal in our DFT code, 2 runs (5 to 20 atoms): 4 to 15 s each on 16 vCPUs (AMD EPYC).", "HSE06 band edges of a bulk crystal in our DFT code (5 atoms): 5 s on 16 vCPUs (Intel Xeon).", "HSE06 band edges of a bulk crystal in our DFT code (20 atoms): 12 s on 60 vCPUs (AMD EPYC).", "r²SCAN+rVV10 relaxation of a slab in our DFT code, 7 runs (50 to 100 atoms): 44 to 294 s each on 16 vCPUs (AMD EPYC, Intel Xeon).", "r²SCAN+rVV10 single point of a slab in our DFT code, 7 runs (50 to 100 atoms): 17 to 84 s each on 16 vCPUs (AMD EPYC, Intel Xeon)."]}